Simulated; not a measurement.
{"formula": "Pm3AuO6", "space_group": "P-1", "property": "orbital make-up of the electronic states", "method": {"name": "r²SCAN, with Löwdin's projections of the states", "program": "our DFT code", "known_error": "In our tests on 61 crystals, our DFT code and VASP agreed within 0.05 eV on a centre and 1 point on a share nine times in ten, but another choice of orbitals often changes a share by 10 to 60% of itself, and typically moves a centre by 0.1 eV, or by 0.3 for an early metal's d and 0.7 for a metal's p."}, "notes": ["Our DFT code projects the states on free atoms' orbitals, made orthogonal by Löwdin's method, and our own script averages over energy, so counts and shares are approximate.", "A shell's centre is the mean energy of the middle 80% of its filled states, over all its element's atoms, and its marks are the means around their 10% and 90% points. Its count includes its share of the bonds, so a formally empty shell has one too.", "What a shell has below the lowest energy that is counted, as in the 2s bands of N, O and F, is left out, so its count can be short.", "Energies are from the valence-band top, and states are counted down to −12 eV. A shell may have gaps between its marks, so its centre is a mean and needn't be a level. Weight in a distant band can pull a mark far out, and the centre too.", "The shares of the highest filled and the lowest empty state are means over any states that are degenerate with them. Those within 0.3 eV can differ, since a flatter band nearby can outweigh that state.", "The rest of the states lies in shells that aren't named, such as most elements' outer s, or in no orbital, as between the atoms. Most metals' empty p shells aren't projected on, so their neighbours' counts and shares take in part of that weight.", "The d shell of Pm is wide enough to take in part of the neighbours' states, so its weight in the filled states can be too high.", "These states are calculated without spin–orbit coupling, which would split Au 5d.", "The remaining notes are on the crystal's structure and ground state.", "Pm is calculated as trivalent, with its 4f electrons held in the core, so their moment and levels are left out. Its PAW file is pslibrary's, regenerated with an added f projector that was set by agreement with VASP.", "The gap in r²SCAN is usually too narrow, but the 4f levels that are left out, above all Pr's and Tb's, can really lie inside a wide gap, and make the real one narrower still.", "The ground state's values with spin–orbit coupling are our DFT code's without it, plus the changes that VASP finds in r²SCAN, since our DFT code can't add it with our PAW files that hold 4f electrons in the core."], "values": {"filled_shells": {"Pm 5d": {"electrons_per_atom": 1.2, "centre_eV": -2.43, "lower_mark_eV": -4.4, "upper_mark_eV": -1.0}, "Au 5d": {"electrons_per_atom": 8.8, "centre_eV": -3.88, "lower_mark_eV": -5.7, "upper_mark_eV": -0.7}, "O 2p": {"electrons_per_atom": 4.9, "centre_eV": -1.94, "lower_mark_eV": -4.5, "upper_mark_eV": -0.5}}, "shares_within_0.3_eV_of_the_valence_band_top_percent": {"O 2p": 75, "Au 5d": 20, "Pm 5d": 2, "the rest": 3}, "shares_within_0.3_eV_of_the_conduction_band_bottom_percent": {"O 2p": 40, "Au 5d": 36, "Pm 5d": 13, "the rest": 11}, "shares_of_the_highest_filled_state_percent": {"O 2p": 76, "Au 5d": 21, "Pm 5d": 1, "the rest": 3}, "shares_of_the_lowest_empty_state_percent": {"Au 5d": 38, "O 2p": 36, "Pm 5d": 15, "the rest": 11}}, "structure": {"cell": {"a": 3.774, "b": 5.659, "c": 7.086, "alpha": 90.95, "beta": 103.1, "gamma": 91.03}, "sites": [["Pm", "1a", 0, 0, 0], ["Pm", "2i", 0.3896, 0.4721, 0.7327], ["Au", "1b", 0, 0, 0.5], ["O", "2i", 0.1294, 0.7898, 0.2978], ["O", "2i", 0.1528, 0.2955, 0.38], ["O", "2i", 0.4852, 0.7446, 0.9814]], "relaxed_in": "r²SCAN", "starting_structure": "a guess, made by putting other elements into another crystal's structure, and relaxing or resizing it with learned potentials"}, "ground_state": {"method": "r²SCAN", "program": "our DFT code", "energy_above_hull_meV_per_atom": 0, "magnetic_order_without_4f_moments": "none"}, "run_times": {"this_property": ["Our DFT code, r²SCAN single point with density of states (10 atoms, 140 k-points, 1,200-point k-mesh for the density of states): 64 s on 16 vCPUs (Intel Xeon)."]}}